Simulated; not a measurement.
{"material": "I4/mcm CuAl₂(101) on I-42d CuGaS₂(101)", "family": "metals on semiconductors and insulators", "design": {"substrate": "CuGaS2", "film": "CuAl2", "fit": 1}, "method": "One abrupt interface between two stoichiometric slabs in vacuum, at 0 K, with the film strained to the substrate. Indices are on the axes of each space group's standard setting. Each crystal was relaxed beforehand in r²SCAN+rVV10 in VASP. The learned potential PET-MAD ranked its faces and endings, and with D3 chose the arrangement, and but for magnetic metals and some other magnets set the film's thinning and inner displacements and each slab's far face, which DFT holds as they are. r²SCAN+rVV10 in our DFT code (PAW, 480 eV, dipole correction) relaxed up to 6 Å on each side of the interface, and the same atoms of each slab alone, for up to three pairs of endings. The values are those of the pair with the highest work of separation less the cost of its two cuts, which is the potential's less what the bare slabs gain in DFT. Band edges are those of the unstrained bulk crystals in HSE06, plus any spin–orbit shift from r²SCAN in VASP, lined up by the atoms' potentials in each slab's middle, and followed to the interface along any field there.", "check_against_measurements": {"summary": "The barriers were compared with published measurements on 249 pairs, whatever face was measured and with a pair's two barriers related by its measured gap, and were 0.45 eV off for electrons and 0.53 for holes (root mean square), with the largest misses on wide gaps. Their differences between two substrates under one metal beat predicting none, though for electrons only narrowly without the gaps of over 5 eV, but those between two metals on one substrate didn't: they were 0.44 eV off against 0.38, though 70% of those measured at 0.2 eV or more had the right sign. The works were compared with those of 62 pairs, mostly from liquid drops on ceramics or glass and then raised by 28% (the median by which the solid metals' calculated surface energies exceed their liquids' measured surface tensions), and were 0.76 J/m² too high on average, most of all on nitrides, SiC and diamond, and their differences were worse than predicting none (1.04 against 0.54 J/m²). The dipole is unchecked. Where two metals' barriers were calculated to differ by 0.65 eV or more, the measured difference was typically a third of that, so a ranking of metals is the calculation's, and may not hold in real contacts. The 25 electron barriers that were calculated at 0.6 eV or less, with 1.5 eV or more for holes, were 0.5 eV too low on average. About a fifth of the library was added after this comparison: most of its magnets, ordered alloys and semimetals, every crystal of over 24 atoms, and those with Pr, Nd or a noble gas. Eleven electron barriers with those metals, seven of them Cr's, were then 0.77 eV off, or 0.43 without Cr on BN, which was 2.2 eV too low. Three more were stopped unfinished.", "properties": {"electron barrier": {"bar": "missed, with an error in a change of substrate of 0.63 eV, against a bar of 0.40 and 1.31 for predicting no change", "least_change_taken_as_resolved": "0.65 eV"}, "hole barrier": {"bar": "missed, with an error in a change of substrate of 0.80 eV, against a bar of 0.40 and 1.71 for predicting no change", "least_change_taken_as_resolved": "0.8 eV"}}, "failed": {"a barrier's change between two metals on one substrate": "an error of 0.44 eV, against a bar of 0.40 and 0.38 for predicting no change", "work of separation": "an error in a change of 1.04 J/m², against a bar of 0.45 and 0.54 for predicting no change"}}, "known_limit": "Against measurements of liquid metals on crystals with a gap, this method's works of separation did worse than predicting no change. They are those of ideal, clean faces, and can be many times the measured ones, above all on diamond, SiC and nitrides. Our DFT code often warns that a k-mesh, which is shifted off Γ, lacks the crystal's symmetry. For 107 bulk crystals with that warning, the HSE06 gaps were within 0.1 eV of VASP's. Its effect on the slabs is untested.", "warnings": ["Nothing tests how far the two crystals would react in time, or whether this interface could be grown. Other faces, endings or oxygen contents can give very different values."], "caution": "Some of these results are doubtful; see the notes after them.", "substrate": {"formula": "CuGaS2", "space_group": "I-42d", "lattice_lengths_A": [5.306, 5.306, 10.462], "face": "(101)", "cells_in_the_ending": 1, "outer_planes_before_relaxing": "Cu, S at 0.6 Å, Cu at 1.2 Å, S at 1.8 Å", "on_the_relaxed_bare_face": "each element's outermost atom lies at a depth of 0.0 Å for S, 0.5 Å for Cu and 2.0 Å for Ga", "hse06_gap_eV": 2.18, "r2scan_rvv10_gap_without_spin_orbit_coupling_eV": 1.28, "spin_orbit_coupling_included": true, "bare_ionisation_energy_eV": 5.91, "bare_electron_affinity_eV": 3.73}, "film": {"formula": "CuAl2", "space_group": "I4/mcm", "lattice_lengths_A": [5.99, 5.99, 4.791], "face": "(101)", "cells_in_the_ending": 1, "outer_planes_before_relaxing": "Al, Cu at 0.3 Å, Al at 0.7 Å, Al at 1.9 Å", "on_the_relaxed_bare_face": "each element's outermost atom lies at a depth of 0.0 Å for Al and 0.3 Å for Cu", "note": "The lattice lengths are the unstrained crystal's, and the bare levels the strained film's.", "bare_work_function_eV": 4.64}, "fit": "4 cells of CuAl₂(101) on 3 of CuGaS₂(101), with [1-3-1] along [1-3-1], in 93.4 Å² and 204 atoms; the film is strained by +3.0% and −1.3% in the plane and −0.4% along its normal", "values": {"electron_barrier_eV": 0.76, "hole_barrier_eV": 1.42, "work_of_separation_J_per_m2": 1.42, "shortest_distance_across_A": 2.28, "interface_dipole_eV": 0.15}, "standard_errors": {}, "definitions": {"electron_barrier_eV": "The substrate's conduction edge less the Fermi level.", "hole_barrier_eV": "The Fermi level less the substrate's valence edge.", "work_of_separation_J_per_m2": "The energy to part the interface into two relaxed slabs, with the film still strained.", "shortest_distance_across_A": "The shortest distance between an atom of the substrate and one of the film.", "interface_dipole_eV": "How far joining raises the film's levels against the substrate's, from where a common vacuum level puts them."}, "search": ["the learned potential PET-MAD, with D3's dispersion, relaxed 64 placings of 2 pairs of endings, and has a work of separation of 1.55 J/m² for this one", "CuGaS₂ ends, before relaxing and in one cell of its face, in Cu, S at 0.6 Å, Cu at 1.2 Å, S at 1.8 Å", "CuAl₂ ends, before relaxing and in one cell of its face, in Al, Cu at 0.3 Å, Al at 0.7 Å, Al at 1.9 Å"], "other_endings": ["in the same DFT with CuGaS₂ ending in S, Ga at 0.6 Å, S at 1.2 Å, Ga at 1.8 Å, which ranks 0.19 J/m² behind: electron barrier 0.98 eV, hole barrier 1.21 eV, dipole −0.26 eV and work of separation 1.23 J/m², with a bare ionisation energy of 6.10 eV for CuGaS₂ and Al–S nearest across (its joined cell's furthest atom, of Cu, moved 0.83 Å)"], "bonding": "shortest distance across 2.28 Å (Al–S, the film's atom first); contacts within 1.17 times their covalent radii and 0.7 Å of both atoms' shortest: Al–S 4.3 per nm² at 2.28–2.62 Å, Cu–Cu 6.4 per nm² at 2.38–2.96 Å, Al–Cu 15.0 per nm² at 2.40–2.72 Å, Cu–S 2.1 per nm² at 2.42–2.43 Å", "structure": {"cell_A": [[7.958, 5.865, 0.0], [-7.958, 5.865, 0.0], [0.0, 0.0, 50.4]], "symbols": "S Ga S Ga S Cu S Cu S Ga S Ga S Cu S Cu S Ga S Ga S Cu S Cu S Ga S Ga S Cu S Cu S Ga S Ga S Cu S Cu S Ga S Ga S Cu S Cu S Ga S Ga S Cu S Cu S Ga S Ga S Cu S Cu S Ga S Ga S Cu S Cu S Ga S Ga S Cu S Cu S Ga S Ga S Cu S Cu S Ga S Ga S Cu S Cu S Ga S Ga S Cu S Cu S Ga S Ga S Cu S Cu S Ga S Ga S Cu S Cu Al Cu Al Al Cu Al Al Cu Al Al Cu Al Al Cu Al Al Cu Al Al Cu Al Al Cu Al Al Cu Al Al Cu Al Al Cu Al Al Cu Al Al Cu Al Al Cu Al Al Cu Al Al Cu Al Al Cu Al Al Cu Al Al Cu Al Al Cu Al Al Cu Al Al Cu Al Al Cu Al Al Cu Al Al Cu Al Al Cu Al Al Cu Al Al Cu Al", "substrate_atoms": 120, "positions_from_the_learned_potential_A": [[-6.63, 5.03, 7.42], [-0.38, 6.64, 8.55], [-1.39, 8.6, 8.41], [-0.01, 10.26, 9.1], [1.4, 6.24, 9.83], [2.75, 8.04, 10.29], [1.31, 9.74, 10.93], [-5.34, 5.65, 11.51], [-1.33, 7.43, 12.12], [-0.0, 9.2, 12.71], [-3.98, 5.1, 13.3], [2.65, 6.86, 13.9], [1.33, 8.63, 14.49], [-5.31, 4.53, 15.08], [-1.32, 6.3, 15.67], [-0.0, 8.06, 16.26], [-3.98, 3.96, 16.85], [-0.0, 11.6, 17.45], [1.32, 7.5, 18.04], [2.65, 9.26, 18.63], [-6.63, 5.17, 19.22], [-0.0, 6.93, 19.81], [-1.32, 8.7, 20.4], [-0.0, 10.46, 20.99], [1.33, 6.36, 21.58], [2.65, 8.13, 22.18], [1.32, 9.9, 22.77], [-5.31, 5.8, 23.36], [-1.33, 7.57, 23.95], [-0.0, 9.33, 24.54], [-3.95, 5.26, 25.1], [2.71, 6.94, 25.74], [1.38, 8.76, 26.22], [-5.31, 4.69, 26.83], [-1.31, 6.41, 27.58], [0.05, 8.2, 27.96], [-3.82, 4.2, 28.51], [-2.35, 5.68, 29.59], [1.53, 7.75, 29.59], [2.44, 9.86, 29.96], [3.98, 5.03, 7.42], [-5.69, 6.64, 8.55], [1.27, 2.74, 8.41], [2.64, 4.39, 9.1], [-3.9, 6.24, 9.83], [-2.55, 8.04, 10.29], [3.97, 3.87, 10.93], [5.27, 5.65, 11.51], [1.33, 1.57, 12.12], [2.65, 3.33, 12.71], [6.63, 5.1, 13.3], [-2.65, 6.86, 13.9], [-3.98, 8.63, 14.49], [5.31, 4.53, 15.08], [-6.63, 6.3, 15.67], [2.65, 2.2, 16.26], [-1.33, 9.83, 16.85], [2.65, 5.73, 17.45], [-3.98, 7.5, 18.04], [-2.65, 9.26, 18.63], [3.98, 5.17, 19.22], [-5.31, 6.93, 19.81], [1.33, 2.83, 20.4], [2.65, 4.6, 20.99], [-3.98, 6.36, 21.58], [-2.65, 8.13, 22.18], [3.98, 4.03, 22.77], [5.31, 5.8, 23.36], [1.33, 1.7, 23.95], [2.65, 3.47, 24.54], [6.62, 5.22, 25.15], [-2.58, 6.98, 25.77], [-3.96, 8.74, 26.31], [5.31, 4.65, 26.94], [-6.67, 6.39, 27.58], [2.65, 2.33, 28.05], [-1.25, 9.95, 28.68], [-7.58, 5.63, 29.63], [-4.08, 7.37, 29.82], [-1.46, 9.89, 31.0], [-1.33, 5.03, 7.42], [4.92, 6.64, 8.55], [3.92, 8.6, 8.41], [-2.66, 4.39, 9.1], [6.71, 6.24, 9.83], [0.1, 2.17, 10.29], [-1.34, 3.87, 10.93], [-0.03, 5.65, 11.51], [3.98, 7.43, 12.12], [-2.65, 3.33, 12.71], [1.32, 5.1, 13.3], [-0.0, 1.0, 13.9], [-1.33, 2.77, 14.49], [-0.0, 4.53, 15.08], [3.98, 6.3, 15.67], [-2.65, 2.2, 16.26], [1.33, 3.96, 16.85], [-2.65, 5.73, 17.45], [-1.33, 1.63, 18.04], [-0.0, 3.4, 18.63], [-1.33, 5.17, 19.22], [5.31, 6.93, 19.81], [3.98, 8.7, 20.4], [-2.65, 4.6, 20.99], [6.63, 6.36, 21.58], [-0.0, 2.27, 22.18], [-1.33, 4.03, 22.77], [-0.0, 5.8, 23.36], [3.98, 7.57, 23.95], [-2.65, 3.47, 24.54], [1.32, 5.22, 25.16], [0.04, 1.08, 25.73], [-1.28, 2.87, 26.27], [0.02, 4.64, 26.96], [3.96, 6.37, 27.57], [-2.66, 2.31, 27.97], [1.32, 4.04, 28.79], [2.75, 5.8, 29.56], [-1.43, 1.81, 29.88], [0.5, 2.78, 30.87], [1.59, 2.93, 42.98], [-0.5, 4.19, 42.77], [-0.9, 1.7, 42.35], [-6.5, 6.68, 41.24], [-0.95, 5.71, 40.86], [0.65, 3.75, 40.5], [-0.96, 1.89, 39.35], [-7.32, 5.74, 39.01], [-1.72, 4.73, 38.66], [0.57, 3.84, 37.53], [0.24, 1.34, 37.16], [-2.16, 2.26, 36.83], [-1.74, 4.81, 35.66], [-0.21, 2.81, 35.3], [7.35, 6.23, 34.95], [-2.24, 2.36, 33.75], [-0.59, 4.2, 33.36], [1.05, 2.23, 33.2], [-0.6, 0.47, 32.0], [-1.0, 5.82, 31.62], [-2.04, 3.75, 31.2], [-2.39, 5.86, 42.98], [-4.48, 7.12, 42.77], [-4.88, 4.64, 42.35], [-2.52, 3.74, 41.24], [3.03, 2.78, 40.86], [-3.33, 6.68, 40.5], [-4.93, 4.82, 39.35], [-3.34, 2.81, 39.01], [2.26, 1.8, 38.66], [-3.4, 6.77, 37.53], [-3.74, 4.27, 37.16], [-6.14, 5.2, 36.83], [2.23, 1.89, 35.67], [-4.15, 5.78, 35.34], [3.47, 9.11, 34.98], [-6.2, 5.31, 33.95], [-4.55, 7.21, 33.43], [-2.92, 5.35, 33.21], [-4.58, 3.47, 32.19], [2.9, 2.87, 31.58], [-5.66, 6.29, 31.26], [-0.4, 10.26, 42.98], [5.47, 5.65, 42.77], [-2.89, 9.04, 42.35], [-0.53, 8.14, 41.24], [5.02, 7.18, 40.86], [6.62, 5.22, 40.5], [-2.95, 9.22, 39.35], [-1.35, 7.21, 39.01], [4.25, 6.2, 38.66], [6.54, 5.3, 37.53], [-1.75, 8.67, 37.16], [3.81, 3.73, 36.83], [4.21, 6.29, 35.64], [5.75, 4.3, 35.32], [-2.52, 7.68, 34.94], [3.73, 3.83, 33.81], [5.36, 5.75, 33.36], [-0.94, 9.61, 33.32], [-2.6, 7.77, 31.81], [4.79, 7.35, 31.48], [4.17, 4.94, 31.3], [3.58, 7.33, 42.98], [1.49, 8.59, 42.77], [1.09, 6.1, 42.35], [3.45, 5.21, 41.24], [1.04, 10.11, 40.86], [2.64, 8.15, 40.5], [1.03, 6.29, 39.35], [2.63, 4.27, 39.01], [0.27, 9.13, 38.66], [2.56, 8.23, 37.53], [2.23, 5.74, 37.16], [-0.17, 6.66, 36.83], [0.26, 9.2, 35.73], [1.81, 7.18, 35.33], [1.44, 4.69, 34.95], [-0.2, 6.68, 33.87], [1.39, 8.67, 33.5], [3.0, 6.73, 33.13], [1.42, 4.93, 31.94], [0.93, 10.27, 31.74], [0.18, 7.86, 31.41]], "relaxed_positions_A": [[-6.63, 5.03, 7.42], [-0.38, 6.64, 8.55], [-1.39, 8.6, 8.41], [-0.01, 10.26, 9.1], [1.4, 6.24, 9.83], [2.75, 8.04, 10.29], [1.31, 9.74, 10.93], [-5.34, 5.65, 11.51], [-1.33, 7.43, 12.12], [0.0, 9.2, 12.71], [-3.98, 5.1, 13.3], [2.65, 6.86, 13.9], [1.33, 8.63, 14.49], [-5.31, 4.53, 15.08], [-1.32, 6.3, 15.67], [0.0, 8.06, 16.26], [-3.98, 3.96, 16.85], [0.0, 11.6, 17.45], [1.32, 7.5, 18.04], [2.65, 9.26, 18.63], [-6.63, 5.17, 19.22], [0.0, 6.93, 19.81], [-1.32, 8.7, 20.4], [0.0, 10.46, 20.99], [1.33, 6.36, 21.58], [2.65, 8.13, 22.18], [1.32, 9.9, 22.77], [-5.31, 5.8, 23.36], [-1.33, 7.57, 23.95], [0.0, 9.33, 24.54], [-3.96, 5.25, 25.1], [2.69, 6.95, 25.74], [1.38, 8.76, 26.21], [-5.3, 4.67, 26.85], [-1.32, 6.39, 27.56], [0.04, 8.17, 27.95], [-3.81, 4.16, 28.53], [-2.34, 5.67, 29.6], [1.54, 7.7, 29.55], [2.43, 9.81, 29.96], [3.98, 5.03, 7.42], [-5.69, 6.64, 8.55], [1.27, 2.74, 8.41], [2.64, 4.39, 9.1], [-3.9, 6.24, 9.83], [-2.55, 8.04, 10.29], [3.97, 3.87, 10.93], [5.27, 5.65, 11.51], [1.33, 1.57, 12.12], [2.65, 3.33, 12.71], [6.63, 5.1, 13.3], [-2.65, 6.86, 13.9], [-3.98, 8.63, 14.49], [5.31, 4.53, 15.08], [-6.63, 6.3, 15.67], [2.65, 2.2, 16.26], [-1.33, 9.83, 16.85], [2.65, 5.73, 17.45], [-3.98, 7.5, 18.04], [-2.65, 9.26, 18.63], [3.98, 5.17, 19.22], [-5.31, 6.93, 19.81], [1.33, 2.83, 20.4], [2.65, 4.6, 20.99], [-3.98, 6.36, 21.58], [-2.65, 8.13, 22.18], [3.98, 4.03, 22.77], [5.31, 5.8, 23.36], [1.33, 1.7, 23.95], [2.65, 3.47, 24.54], [6.62, 5.21, 25.14], [-2.6, 6.97, 25.76], [-3.96, 8.74, 26.3], [5.31, 4.64, 26.94], [-6.67, 6.37, 27.57], [2.65, 2.31, 28.05], [-1.25, 9.93, 28.67], [-7.59, 5.62, 29.65], [-4.11, 7.37, 29.84], [-1.45, 9.84, 30.98], [-1.33, 5.03, 7.42], [4.92, 6.64, 8.55], [3.92, 8.6, 8.41], [-2.66, 4.39, 9.1], [6.71, 6.24, 9.83], [0.1, 2.17, 10.29], [-1.34, 3.87, 10.93], [-0.03, 5.65, 11.51], [3.98, 7.43, 12.12], [-2.65, 3.33, 12.71], [1.32, 5.1, 13.3], [0.0, 1.0, 13.9], [-1.33, 2.77, 14.49], [0.0, 4.53, 15.08], [3.98, 6.3, 15.67], [-2.65, 2.2, 16.26], [1.33, 3.96, 16.85], [-2.65, 5.73, 17.45], [-1.33, 1.63, 18.04], [0.0, 3.4, 18.63], [-1.33, 5.17, 19.22], [5.31, 6.93, 19.81], [3.98, 8.7, 20.4], [-2.65, 4.6, 20.99], [6.63, 6.36, 21.58], [0.0, 2.27, 22.18], [-1.33, 4.03, 22.77], [0.0, 5.8, 23.36], [3.98, 7.57, 23.95], [-2.65, 3.47, 24.54], [1.32, 5.22, 25.15], [0.03, 1.08, 25.75], [-1.28, 2.88, 26.26], [0.03, 4.63, 26.96], [3.97, 6.38, 27.54], [-2.61, 2.28, 28.0], [1.34, 4.03, 28.76], [2.8, 5.77, 29.52], [-1.34, 1.76, 29.87], [0.43, 3.01, 30.93], [1.56, 2.97, 43.03], [-0.54, 4.23, 42.82], [-0.93, 1.75, 42.4], [-6.53, 6.72, 41.29], [-0.98, 5.76, 40.92], [0.62, 3.8, 40.56], [-0.99, 1.94, 39.41], [-7.35, 5.79, 39.06], [-1.76, 4.78, 38.71], [0.54, 3.88, 37.58], [0.21, 1.39, 37.21], [-2.19, 2.31, 36.88], [-1.77, 4.83, 35.7], [-0.21, 2.85, 35.36], [7.34, 6.26, 35.01], [-2.23, 2.38, 33.78], [-0.61, 4.22, 33.41], [1.02, 2.25, 33.21], [-0.6, 0.45, 32.08], [-1.0, 5.82, 31.64], [-2.06, 3.72, 31.23], [-2.42, 5.91, 43.03], [-4.51, 7.17, 42.82], [-4.91, 4.68, 42.4], [-2.55, 3.79, 41.29], [3.0, 2.83, 40.92], [-3.36, 6.73, 40.56], [-4.97, 4.87, 39.41], [-3.37, 2.85, 39.06], [2.22, 1.84, 38.71], [-3.44, 6.81, 37.58], [-3.77, 4.32, 37.21], [-6.17, 5.24, 36.88], [2.22, 1.92, 35.7], [-4.17, 5.8, 35.38], [3.45, 9.16, 35.0], [-6.24, 5.32, 33.96], [-4.57, 7.21, 33.46], [-2.96, 5.34, 33.23], [-4.58, 3.45, 32.19], [2.89, 2.86, 31.61], [-5.55, 6.2, 31.3], [-0.43, 10.3, 43.03], [5.43, 5.7, 42.82], [-2.92, 9.08, 42.4], [-0.56, 8.19, 41.29], [4.99, 7.22, 40.92], [6.59, 5.26, 40.56], [-2.98, 9.27, 39.41], [-1.38, 7.25, 39.06], [4.21, 6.24, 38.71], [6.51, 5.35, 37.58], [-1.78, 8.72, 37.21], [3.78, 3.78, 36.88], [4.2, 6.33, 35.69], [5.74, 4.32, 35.35], [-2.56, 7.72, 34.98], [3.68, 3.84, 33.84], [5.35, 5.77, 33.43], [-0.96, 9.61, 33.33], [-2.58, 7.78, 31.92], [4.87, 7.33, 31.52], [4.17, 4.95, 31.35], [3.55, 7.37, 43.03], [1.45, 8.63, 42.82], [1.06, 6.15, 42.4], [3.42, 5.26, 41.29], [1.01, 10.16, 40.92], [2.61, 8.2, 40.56], [1.0, 6.34, 39.41], [2.59, 4.32, 39.06], [0.23, 9.17, 38.71], [2.53, 8.28, 37.58], [2.2, 5.79, 37.21], [-0.2, 6.71, 36.88], [0.25, 9.23, 35.77], [1.8, 7.22, 35.37], [1.41, 4.75, 34.99], [-0.25, 6.71, 33.88], [1.38, 8.69, 33.52], [3.02, 6.77, 33.18], [1.45, 4.94, 32.06], [0.91, 10.26, 31.74], [0.25, 7.84, 31.42]], "largest_force_eV_per_A": 0.067}, "notes_on_the_results": {"warnings": ["The joined cell has rearranged, moving an atom of Cu in CuGaS₂ by 1.4 Å, and another search could end elsewhere.", "The crystals have begun to react or mix, and the values include that. These atoms have lost at least half of their shortest bonds to their own crystal, and are bonded to the other: 1 Cu of CuGaS₂ (from S to Al)."]}, "run_times": ["structure search with the learned potential PET-MAD and D3 (204 atoms): 398 s on 16 vCPUs (AMD EPYC).", "r²SCAN+rVV10 potentials and edges of a bulk crystal in our DFT code (8 atoms): 7 s on 16 vCPUs (AMD EPYC).", "HSE06 band edges of a bulk crystal in our DFT code (8 atoms): 11 s on 16 vCPUs (AMD EPYC).", "r²SCAN+rVV10 relaxation of a slab in our DFT code, 5 runs (84 to 204 atoms): 85 to 788 s each on 16 vCPUs (AMD EPYC, Intel Xeon).", "r²SCAN+rVV10 single point of a slab in our DFT code, 2 runs (204 atoms): 429 to 560 s each on 60 vCPUs (AMD EPYC, Intel Xeon).", "r²SCAN+rVV10 single point of a slab in our DFT code, 3 runs (84 to 120 atoms): 179 to 387 s each on 16 vCPUs (Intel Xeon)."]}